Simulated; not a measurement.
{"material": "R-3m Pt₃Te₄(0001) on R-3m RbTbSe₂(10-14)", "family": "metals on semiconductors and insulators", "design": {"substrate": "RbTbSe2", "film": "Pt3Te4", "fit": 1}, "method": "One abrupt interface between two stoichiometric slabs in vacuum, at 0 K, with the film strained to the substrate. Indices are on the axes of each space group's standard setting. Each crystal was relaxed beforehand in r²SCAN+rVV10 in VASP. The learned potential PET-MAD ranked its faces and endings, and with D3 chose the arrangement, and but for magnetic metals and some other magnets set the film's thinning and inner displacements and each slab's far face, which DFT holds as they are. r²SCAN+rVV10 in our DFT code (PAW, 480 eV, dipole correction) relaxed up to 6 Å on each side of the interface, and the same atoms of each slab alone, for up to three pairs of endings. The values are those of the pair with the highest work of separation less the cost of its two cuts, which is the potential's less what the bare slabs gain in DFT. Band edges are those of the unstrained bulk crystals in HSE06, plus any spin–orbit shift from r²SCAN in VASP, lined up by the atoms' potentials in each slab's middle, and followed to the interface along any field there.", "check_against_measurements": {"summary": "The barriers were compared with published measurements on 249 pairs, whatever face was measured and with a pair's two barriers related by its measured gap, and were 0.45 eV off for electrons and 0.53 for holes (root mean square), with the largest misses on wide gaps. Their differences between two substrates under one metal beat predicting none, though for electrons only narrowly without the gaps of over 5 eV, but those between two metals on one substrate didn't: they were 0.44 eV off against 0.38, though 70% of those measured at 0.2 eV or more had the right sign. The works were compared with those of 62 pairs, mostly from liquid drops on ceramics or glass and then raised by 28% (the median by which the solid metals' calculated surface energies exceed their liquids' measured surface tensions), and were 0.76 J/m² too high on average, most of all on nitrides, SiC and diamond, and their differences were worse than predicting none (1.04 against 0.54 J/m²). The dipole is unchecked. Where two metals' barriers were calculated to differ by 0.65 eV or more, the measured difference was typically a third of that, so a ranking of metals is the calculation's, and may not hold in real contacts. The 25 electron barriers that were calculated at 0.6 eV or less, with 1.5 eV or more for holes, were 0.5 eV too low on average. About a fifth of the library was added after this comparison: most of its magnets, ordered alloys and semimetals, every crystal of over 24 atoms, and those with Pr, Nd or a noble gas. Eleven electron barriers with those metals, seven of them Cr's, were then 0.77 eV off, or 0.43 without Cr on BN, which was 2.2 eV too low. Three more were stopped unfinished.", "properties": {"electron barrier": {"bar": "missed, with an error in a change of substrate of 0.63 eV, against a bar of 0.40 and 1.31 for predicting no change", "least_change_taken_as_resolved": "0.65 eV"}, "hole barrier": {"bar": "missed, with an error in a change of substrate of 0.80 eV, against a bar of 0.40 and 1.71 for predicting no change", "least_change_taken_as_resolved": "0.8 eV"}}, "failed": {"a barrier's change between two metals on one substrate": "an error of 0.44 eV, against a bar of 0.40 and 0.38 for predicting no change", "work of separation": "an error in a change of 1.04 J/m², against a bar of 0.45 and 0.54 for predicting no change"}}, "known_limit": "Against measurements of liquid metals on crystals with a gap, this method's works of separation did worse than predicting no change. They are those of ideal, clean faces, and can be many times the measured ones, above all on diamond, SiC and nitrides. Where our DFT code holds a lanthanide's 4f shell in the core, it uses pslibrary's PAW files with an added f projector. That projector was set by agreement with VASP, so a repeat in VASP isn't wholly independent.", "warnings": ["The 4f electrons of Tb are held in the core, as for a trivalent atom, by pslibrary's PAW files with an added f projector that was set by agreement with VASP.", "Nothing tests how far the two crystals would react in time, or whether this interface could be grown. Other faces, endings or oxygen contents can give very different values."], "substrate": {"formula": "RbTbSe2", "space_group": "R-3m", "lattice_lengths_A": [4.215, 4.215, 23.7], "face": "(10-14)", "cells_in_the_ending": 1, "outer_planes_before_relaxing": "RbTbSe, Se at 0.4 Å", "on_the_relaxed_bare_face": "each element's outermost atom lies at a depth of 0.0 Å for Rb, 0.0 Å for Se and 0.5 Å for Tb", "hse06_gap_eV": 2.54, "r2scan_rvv10_gap_without_spin_orbit_coupling_eV": 2.22, "spin_orbit_coupling_included": true, "bare_ionisation_energy_eV": 4.82, "bare_electron_affinity_eV": 2.28}, "film": {"formula": "Pt3Te4", "space_group": "R-3m", "lattice_lengths_A": [3.997, 3.997, 36.232], "face": "(0001)", "cells_in_the_ending": 1, "outer_planes_before_relaxing": "Te, Pt at 1.2 Å, Pt at 2.7 Å", "on_the_relaxed_bare_face": "each element's outermost atom lies at a depth of 0.0 Å for Te and 1.3 Å for Pt", "note": "The lattice lengths are the unstrained crystal's, and the bare levels the strained film's.", "bare_work_function_eV": 4.7}, "fit": "12 cells of Pt₃Te₄(0001) on 4 of RbTbSe₂(10-14), with [14-50] along [3-2-1-1], in 156.4 Å² and 180 atoms; the film is strained by −1.7% and −4.1% in the plane and +4.8% along its normal", "values": {"electron_barrier_eV": 1.71, "hole_barrier_eV": 0.83, "work_of_separation_J_per_m2": 0.36, "shortest_distance_across_A": 3.25, "interface_dipole_eV": 0.71}, "standard_errors": {}, "definitions": {"electron_barrier_eV": "The substrate's conduction edge less the Fermi level.", "hole_barrier_eV": "The Fermi level less the substrate's valence edge.", "work_of_separation_J_per_m2": "The energy to part the interface into two relaxed slabs, with the film still strained.", "shortest_distance_across_A": "The shortest distance between an atom of the substrate and one of the film.", "interface_dipole_eV": "How far joining raises the film's levels against the substrate's, from where a common vacuum level puts them."}, "search": ["the learned potential PET-MAD, with D3's dispersion, relaxed 32 placings of 2 pairs of endings, and has a work of separation of 0.43 J/m² for this one", "RbTbSe₂ ends, before relaxing and in one cell of its face, in RbTbSe, Se at 0.4 Å", "Pt₃Te₄ ends, before relaxing and in one cell of its face, in Te, Pt at 1.2 Å, Pt at 2.7 Å", "the potential has no spin, and was given Y in place of Tb"], "other_endings": ["in the same DFT with Pt₃Te₄ ending in Te, Pt at 1.4 Å, Te at 2.8 Å, which ranks 0.05 J/m² behind: electron barrier 1.77 eV, hole barrier 0.77 eV, dipole +0.56 eV and work of separation 0.31 J/m², with a bare work function of 4.61 eV for Pt₃Te₄ and Te–Se nearest across (its joined cell's furthest atom, of Tb, moved 0.24 Å)"], "bonding": "shortest distance across 3.25 Å (Te–Se, the film's atom first); contacts within 1.17 times their covalent radii and 0.7 Å of both atoms' shortest: Te–Rb 3.8 per nm² at 3.51–3.80 Å, Te–Tb 2.6 per nm² at 3.63–3.74 Å", "structure": {"cell_A": [[4.215, 9.279, 0.0], [-12.645, 9.279, 0.0], [0.0, 0.0, 43.2]], "symbols": "Se Rb Tb Se Se Rb Tb Se Se Rb Tb Se Se Rb Tb Se Se Rb Tb Se Se Rb Tb Se Se Rb Tb Se Se Rb Tb Se Se Rb Tb Se Se Rb Tb Se Se Rb Tb Se Se Rb Tb Se Se Rb Tb Se Se Rb Tb Se Se Rb Tb Se Se Rb Tb Se Se Rb Tb Se Se Rb Tb Se Se Rb Tb Se Se Rb Tb Se Se Rb Tb Se Se Rb Tb Se Se Rb Tb Se Se Rb Tb Se Te Pt Te Te Pt Pt Te Te Pt Te Te Pt Pt Te Te Pt Te Te Pt Pt Te Te Pt Te Te Pt Pt Te Te Pt Te Te Pt Pt Te Te Pt Te Te Pt Pt Te Te Pt Te Te Pt Pt Te Te Pt Te Te Pt Pt Te Te Pt Te Te Pt Pt Te Te Pt Te Te Pt Pt Te Te Pt Te Te Pt Pt Te Te Pt Te Te Pt Pt Te", "substrate_atoms": 96, "positions_from_the_learned_potential_A": [[-8.43, 11.7, 7.11], [-10.53, 8.93, 7.11], [-6.32, 13.5, 7.59], [-8.43, 6.23, 7.56], [-6.32, 13.58, 10.35], [-4.21, 10.86, 10.42], [-8.43, 6.3, 10.44], [-10.54, 8.23, 10.65], [-8.43, 15.48, 13.35], [-6.32, 12.81, 13.56], [-10.54, 8.17, 13.56], [-4.22, 10.14, 13.78], [-10.54, 8.12, 16.45], [-4.22, 14.73, 16.67], [-4.22, 10.09, 16.67], [-6.32, 12.06, 16.88], [-8.42, 10.01, 19.56], [-6.31, 16.64, 19.79], [-6.32, 11.98, 19.8], [-4.21, 13.94, 19.94], [-6.33, 11.98, 22.64], [-8.43, 9.3, 23.12], [-8.42, 13.99, 22.75], [-6.3, 15.84, 23.0], [-4.21, 11.7, 7.11], [-6.32, 8.93, 7.11], [-2.11, 13.5, 7.59], [-4.22, 6.23, 7.56], [-2.11, 13.58, 10.35], [0.0, 10.86, 10.42], [-4.22, 6.3, 10.44], [-6.32, 8.23, 10.65], [-8.43, 6.2, 13.35], [-2.11, 12.81, 13.56], [-6.32, 8.17, 13.56], [-0.0, 10.14, 13.78], [-6.32, 8.12, 16.45], [-4.22, 5.45, 16.67], [0.0, 10.09, 16.67], [-2.11, 12.06, 16.88], [-4.21, 10.02, 19.55], [-6.34, 7.36, 19.81], [-2.11, 11.98, 19.8], [-4.23, 4.67, 19.92], [-2.09, 12.01, 22.66], [-4.15, 9.33, 22.94], [-4.22, 13.97, 22.77], [-6.34, 6.58, 23.06], [0.0, 2.42, 7.11], [2.11, 8.93, 7.11], [-10.54, 13.5, 7.59], [-8.43, 15.5, 7.56], [-10.54, 13.58, 10.35], [-8.43, 10.86, 10.42], [-8.43, 15.58, 10.44], [2.11, 8.23, 10.65], [0.0, 6.2, 13.35], [-10.54, 12.81, 13.56], [2.11, 8.17, 13.56], [-8.43, 10.14, 13.78], [2.11, 8.12, 16.45], [-8.43, 14.73, 16.67], [-8.43, 10.09, 16.67], [-10.54, 12.06, 16.88], [-0.0, 0.74, 19.55], [2.11, 7.36, 19.79], [-10.52, 11.96, 19.8], [-8.43, 13.95, 19.93], [-10.52, 11.97, 22.64], [4.15, 9.28, 22.95], [0.03, 4.67, 22.73], [2.11, 6.53, 23.02], [0.0, 11.7, 7.11], [-2.1, 8.93, 7.11], [-2.11, 4.23, 7.59], [-0.0, 6.23, 7.56], [-2.11, 4.3, 10.35], [0.0, 1.59, 10.42], [-0.0, 6.3, 10.44], [-2.11, 8.23, 10.65], [-4.22, 6.2, 13.35], [-2.11, 3.53, 13.56], [-2.11, 8.17, 13.56], [-0.0, 0.87, 13.78], [-2.11, 8.12, 16.45], [0.0, 5.45, 16.67], [-0.0, 0.81, 16.67], [-2.11, 2.78, 16.88], [-0.0, 10.02, 19.56], [-2.1, 7.35, 19.76], [-2.12, 2.7, 19.79], [0.01, 4.66, 19.92], [-2.12, 2.73, 22.62], [0.02, 9.29, 23.14], [-4.24, 4.73, 22.74], [-2.1, 6.54, 22.97], [-7.79, 15.22, 36.09], [-9.08, 13.39, 34.61], [2.63, 6.16, 33.16], [-7.75, 15.11, 30.33], [-9.06, 13.31, 29.01], [-6.85, 13.03, 27.48], [-7.87, 15.03, 26.18], [-11.66, 9.81, 36.09], [-8.73, 17.26, 34.61], [2.98, 10.02, 33.16], [-11.66, 9.7, 30.39], [-8.73, 17.14, 29.06], [-6.53, 16.85, 27.51], [-11.67, 9.65, 26.27], [1.34, 4.4, 36.09], [0.05, 2.57, 34.61], [-0.88, 4.61, 33.16], [1.38, 4.33, 30.38], [0.07, 2.49, 29.11], [-10.39, 11.5, 27.54], [1.3, 4.26, 26.22], [1.69, 8.26, 36.09], [0.4, 6.44, 34.61], [-0.53, 8.48, 33.16], [1.71, 8.19, 30.42], [0.41, 6.37, 29.1], [2.6, 6.07, 27.55], [1.69, 8.14, 26.3], [-2.17, 2.85, 36.09], [0.76, 10.3, 34.61], [-0.18, 12.34, 33.16], [-2.15, 2.8, 30.43], [0.78, 10.24, 29.13], [2.99, 9.95, 27.62], [-2.15, 2.7, 26.31], [-1.82, 6.72, 36.09], [-3.11, 4.89, 34.61], [-4.05, 6.93, 33.16], [-1.84, 6.67, 30.39], [-3.11, 4.82, 29.08], [-0.87, 4.53, 27.61], [-1.79, 6.58, 26.34], [-1.47, 10.58, 36.09], [-2.76, 8.76, 34.61], [-3.69, 10.8, 33.16], [-1.48, 10.52, 30.38], [-2.79, 8.7, 29.05], [-0.52, 8.43, 27.61], [-1.46, 10.44, 26.28], [-5.33, 5.17, 36.09], [-2.41, 12.62, 34.61], [-3.34, 14.66, 33.16], [-5.35, 5.11, 30.36], [-2.41, 12.55, 29.03], [-0.16, 12.26, 27.6], [-5.25, 4.97, 26.2], [-4.98, 9.03, 36.09], [-6.27, 7.21, 34.61], [-7.21, 9.25, 33.16], [-5.01, 8.96, 30.36], [-6.29, 7.13, 29.02], [-4.05, 6.84, 27.55], [-5.02, 8.87, 26.28], [-4.63, 12.9, 36.09], [-5.92, 11.08, 34.61], [-6.86, 13.12, 33.16], [-4.64, 12.81, 30.33], [-5.93, 10.99, 29.01], [-3.71, 10.73, 27.51], [-4.62, 12.77, 26.15], [-8.49, 7.49, 36.09], [-5.57, 14.94, 34.61], [-6.5, 16.98, 33.16], [-8.52, 7.4, 30.34], [-5.54, 14.83, 28.98], [-3.31, 14.57, 27.48], [-8.52, 7.32, 26.22], [-8.14, 11.35, 36.09], [-9.43, 9.53, 34.61], [-10.37, 11.57, 33.16], [-8.16, 11.25, 30.32], [-9.48, 9.42, 29.01], [-7.26, 9.17, 27.52], [-8.18, 11.21, 26.22]], "relaxed_positions_A": [[-8.43, 11.7, 7.11], [-10.53, 8.93, 7.11], [-6.32, 13.5, 7.59], [-8.43, 6.23, 7.56], [-6.32, 13.58, 10.35], [-4.21, 10.86, 10.42], [-8.43, 6.3, 10.44], [-10.54, 8.23, 10.65], [-8.43, 15.48, 13.35], [-6.32, 12.81, 13.56], [-10.54, 8.17, 13.56], [-4.22, 10.14, 13.78], [-10.54, 8.12, 16.45], [-4.22, 14.73, 16.67], [-4.22, 10.09, 16.67], [-6.32, 12.06, 16.88], [-8.43, 10.01, 19.57], [-6.31, 16.65, 19.77], [-6.32, 11.96, 19.78], [-4.21, 13.95, 19.93], [-6.33, 11.98, 22.65], [-8.42, 9.32, 23.07], [-8.4, 13.98, 22.71], [-6.29, 15.84, 23.03], [-4.21, 11.7, 7.11], [-6.32, 8.93, 7.11], [-2.11, 13.5, 7.59], [-4.22, 6.23, 7.56], [-2.11, 13.58, 10.35], [0.0, 10.86, 10.42], [-4.22, 6.3, 10.44], [-6.32, 8.23, 10.65], [-8.43, 6.2, 13.35], [-2.11, 12.81, 13.56], [-6.32, 8.17, 13.56], [0.0, 10.14, 13.78], [-6.32, 8.12, 16.45], [-4.22, 5.45, 16.67], [0.0, 10.09, 16.67], [-2.11, 12.06, 16.88], [-4.2, 10.02, 19.56], [-6.33, 7.38, 19.79], [-2.1, 11.97, 19.78], [-4.21, 4.7, 19.93], [-2.09, 12.0, 22.67], [-4.15, 9.34, 22.91], [-4.22, 13.96, 22.72], [-6.34, 6.59, 23.07], [0.0, 2.42, 7.11], [2.11, 8.93, 7.11], [-10.54, 13.5, 7.59], [-8.43, 15.5, 7.56], [-10.54, 13.58, 10.35], [-8.43, 10.86, 10.42], [-8.43, 15.58, 10.44], [2.11, 8.23, 10.65], [0.0, 6.2, 13.35], [-10.54, 12.81, 13.56], [2.11, 8.17, 13.56], [-8.43, 10.14, 13.78], [2.11, 8.12, 16.45], [-8.43, 14.73, 16.67], [-8.43, 10.09, 16.67], [-10.54, 12.06, 16.88], [0.0, 0.74, 19.56], [2.11, 7.37, 19.77], [-10.52, 11.96, 19.78], [-8.42, 13.96, 19.92], [-10.5, 11.96, 22.65], [4.16, 9.29, 22.93], [0.07, 4.65, 22.71], [2.12, 6.54, 23.02], [0.0, 11.7, 7.11], [-2.1, 8.93, 7.11], [-2.11, 4.23, 7.59], [-0.0, 6.23, 7.56], [-2.11, 4.3, 10.35], [0.0, 1.59, 10.42], [-0.0, 6.3, 10.44], [-2.11, 8.23, 10.65], [-4.22, 6.2, 13.35], [-2.11, 3.53, 13.56], [-2.11, 8.17, 13.56], [0.0, 0.87, 13.78], [-2.11, 8.12, 16.45], [0.0, 5.45, 16.67], [0.0, 0.81, 16.67], [-2.11, 2.78, 16.88], [0.0, 10.02, 19.58], [-2.09, 7.37, 19.79], [-2.11, 2.69, 19.77], [0.01, 4.68, 19.93], [-2.11, 2.73, 22.63], [0.03, 9.32, 23.09], [-4.26, 4.71, 22.72], [-2.08, 6.53, 23.14], [-7.78, 15.22, 36.04], [-9.07, 13.39, 34.56], [2.64, 6.15, 33.11], [-7.76, 15.12, 30.35], [-9.06, 13.31, 29.05], [-6.85, 13.03, 27.49], [-7.85, 15.04, 26.2], [-11.65, 9.8, 36.04], [-8.72, 17.26, 34.56], [2.99, 10.02, 33.11], [-11.67, 9.72, 30.4], [-8.73, 17.15, 29.1], [-6.53, 16.86, 27.52], [-11.65, 9.66, 26.29], [1.35, 4.39, 36.04], [0.06, 2.57, 34.56], [-0.88, 4.6, 33.11], [1.37, 4.32, 30.38], [0.06, 2.49, 29.12], [-10.38, 11.51, 27.56], [1.32, 4.26, 26.22], [1.7, 8.26, 36.04], [0.41, 6.43, 34.56], [-0.52, 8.47, 33.11], [1.69, 8.17, 30.41], [0.38, 6.36, 29.11], [2.61, 6.08, 27.56], [1.71, 8.13, 26.29], [-2.16, 2.84, 36.04], [0.76, 10.3, 34.56], [-0.17, 12.34, 33.11], [-2.18, 2.79, 30.41], [0.77, 10.22, 29.13], [3.0, 9.94, 27.61], [-2.17, 2.69, 26.32], [-1.81, 6.71, 36.04], [-3.1, 4.88, 34.56], [-4.04, 6.92, 33.11], [-1.84, 6.67, 30.4], [-3.11, 4.82, 29.1], [-0.86, 4.52, 27.59], [-1.81, 6.58, 26.38], [-1.46, 10.58, 36.04], [-2.75, 8.75, 34.56], [-3.69, 10.79, 33.11], [-1.48, 10.52, 30.39], [-2.78, 8.69, 29.07], [-0.52, 8.44, 27.59], [-1.47, 10.46, 26.28], [-5.33, 5.16, 36.04], [-2.4, 12.62, 34.56], [-3.33, 14.66, 33.11], [-5.35, 5.1, 30.37], [-2.42, 12.54, 29.07], [-0.18, 12.28, 27.6], [-5.27, 4.99, 26.2], [-4.97, 9.03, 36.04], [-6.26, 7.2, 34.56], [-7.2, 9.24, 33.11], [-5.0, 8.95, 30.37], [-6.3, 7.12, 29.06], [-4.07, 6.85, 27.55], [-5.02, 8.89, 26.29], [-4.62, 12.9, 36.04], [-5.91, 11.07, 34.56], [-6.85, 13.11, 33.11], [-4.65, 12.79, 30.34], [-5.94, 10.97, 29.04], [-3.71, 10.75, 27.52], [-4.62, 12.78, 26.16], [-8.49, 7.48, 36.04], [-5.56, 14.94, 34.56], [-6.5, 16.98, 33.11], [-8.52, 7.39, 30.35], [-5.55, 14.82, 29.03], [-3.32, 14.58, 27.49], [-8.53, 7.32, 26.23], [-8.14, 11.35, 36.04], [-9.42, 9.52, 34.56], [-10.36, 11.56, 33.11], [-8.17, 11.24, 30.34], [-9.48, 9.41, 29.05], [-7.26, 9.17, 27.53], [-8.18, 11.22, 26.23]], "largest_force_eV_per_A": 0.068}, "run_times": ["structure search with the learned potential PET-MAD and D3 (180 atoms): 215 s on 16 vCPUs (AMD EPYC).", "r²SCAN+rVV10 potentials and edges of a bulk crystal in our DFT code (4 atoms): 6 s on 16 vCPUs (AMD EPYC).", "HSE06 band edges of a bulk crystal in our DFT code (4 atoms): 34 s on 16 vCPUs (AMD EPYC).", "r²SCAN+rVV10 relaxation of a slab in our DFT code, 5 runs (84 to 180 atoms): 92 to 1,541 s each on 16 vCPUs (Intel Xeon).", "r²SCAN+rVV10 single point of a slab in our DFT code, 5 runs (84 to 180 atoms): 132 to 966 s each on 16 vCPUs (Intel Xeon)."]}